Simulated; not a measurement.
{"material": "Pmmn CuTe(001) on P4₂/mnm GeO₂(100)", "family": "metals on semiconductors and insulators", "design": {"substrate": "GeO2", "film": "CuTe", "fit": 1}, "method": "One abrupt interface between two stoichiometric slabs in vacuum, at 0 K, with the film strained to the substrate. Indices are on the axes of each space group's standard setting. Each crystal was relaxed beforehand in r²SCAN+rVV10 in VASP. The learned potential PET-MAD ranked its faces and endings, and with D3 chose the arrangement, and but for magnetic metals and some other magnets set the film's thinning and inner displacements and each slab's far face, which DFT holds as they are. r²SCAN+rVV10 in our DFT code (PAW, 480 eV, dipole correction) relaxed up to 6 Å on each side of the interface, and the same atoms of each slab alone, for up to three pairs of endings. The values are those of the pair with the highest work of separation less the cost of its two cuts, which is the potential's less what the bare slabs gain in DFT. Band edges are those of the unstrained bulk crystals in HSE06, plus any spin–orbit shift from r²SCAN in VASP, lined up by the atoms' potentials in each slab's middle, and followed to the interface along any field there.", "check_against_measurements": {"summary": "The barriers were compared with published measurements on 249 pairs, whatever face was measured and with a pair's two barriers related by its measured gap, and were 0.45 eV off for electrons and 0.53 for holes (root mean square), with the largest misses on wide gaps. Their differences between two substrates under one metal beat predicting none, though for electrons only narrowly without the gaps of over 5 eV, but those between two metals on one substrate didn't: they were 0.44 eV off against 0.38, though 70% of those measured at 0.2 eV or more had the right sign. The works were compared with those of 62 pairs, mostly from liquid drops on ceramics or glass and then raised by 28% (the median by which the solid metals' calculated surface energies exceed their liquids' measured surface tensions), and were 0.76 J/m² too high on average, most of all on nitrides, SiC and diamond, and their differences were worse than predicting none (1.04 against 0.54 J/m²). The dipole is unchecked. Where two metals' barriers were calculated to differ by 0.65 eV or more, the measured difference was typically a third of that, so a ranking of metals is the calculation's, and may not hold in real contacts. The 25 electron barriers that were calculated at 0.6 eV or less, with 1.5 eV or more for holes, were 0.5 eV too low on average. About a fifth of the library was added after this comparison: most of its magnets, ordered alloys and semimetals, every crystal of over 24 atoms, and those with Pr, Nd or a noble gas. Eleven electron barriers with those metals, seven of them Cr's, were then 0.77 eV off, or 0.43 without Cr on BN, which was 2.2 eV too low. Three more were stopped unfinished.", "properties": {"electron barrier": {"bar": "missed, with an error in a change of substrate of 0.63 eV, against a bar of 0.40 and 1.31 for predicting no change", "least_change_taken_as_resolved": "0.65 eV"}, "hole barrier": {"bar": "missed, with an error in a change of substrate of 0.80 eV, against a bar of 0.40 and 1.71 for predicting no change", "least_change_taken_as_resolved": "0.8 eV"}}, "failed": {"a barrier's change between two metals on one substrate": "an error of 0.44 eV, against a bar of 0.40 and 0.38 for predicting no change", "work of separation": "an error in a change of 1.04 J/m², against a bar of 0.45 and 0.54 for predicting no change"}}, "warnings": ["Nothing tests how far the two crystals would react in time, or whether this interface could be grown. Other faces, endings or oxygen contents can give very different values."], "caution": "Some of these results are doubtful; see the notes after them.", "substrate": {"formula": "GeO2", "space_group": "P4_2/mnm", "lattice_lengths_A": [4.4, 4.4, 2.875], "face": "(100)", "cells_in_the_ending": 1, "outer_planes_before_relaxing": "O, Ge at 0.9 Å, O at 1.7 Å, O at 2.2 Å", "on_the_relaxed_bare_face": "each element's outermost atom lies at a depth of 0.0 Å for O and 1.0 Å for Ge", "hse06_gap_eV": 3.75, "r2scan_rvv10_gap_without_spin_orbit_coupling_eV": 2.51, "spin_orbit_coupling_included": true, "bare_ionisation_energy_eV": 9.57, "bare_electron_affinity_eV": 5.82}, "film": {"formula": "CuTe", "space_group": "Pmmn", "lattice_lengths_A": [3.195, 3.984, 7.101], "face": "(001)", "cells_in_the_ending": 1, "outer_planes_before_relaxing": "Te, Cu at 1.7 Å, Cu at 2.2 Å", "on_the_relaxed_bare_face": "each element's outermost atom lies at a depth of 0.0 Å for Te and 1.6 Å for Cu", "note": "The lattice lengths are the unstrained crystal's, and the bare levels the strained film's.", "bare_work_function_eV": 4.66}, "fit": "3 cells of CuTe(001) on 3 of GeO₂(100), with [110] along [01-1], in 37.9 Å² and 96 atoms; the film is strained by +3.8% and −4.3% in the plane and −0.1% along its normal", "values": {"electron_barrier_eV": 0.0, "hole_barrier_eV": 3.75, "work_of_separation_J_per_m2": 0.28, "shortest_distance_across_A": 3.32, "interface_dipole_eV": -1.17}, "standard_errors": {"electron_barrier_eV": 0.2, "hole_barrier_eV": 0.2, "interface_dipole_eV": 0.2}, "definitions": {"electron_barrier_eV": "The substrate's conduction edge less the Fermi level.", "hole_barrier_eV": "The Fermi level less the substrate's valence edge.", "work_of_separation_J_per_m2": "The energy to part the interface into two relaxed slabs, with the film still strained.", "shortest_distance_across_A": "The shortest distance between an atom of the substrate and one of the film.", "interface_dipole_eV": "How far joining raises the film's levels against the substrate's, from where a common vacuum level puts them.", "standard_errors": "Rough allowances for tied endings, a field in a slab, charge in r²SCAN's bands or a semimetal's gap on the k-mesh. They aren't statistical, and leave out the method's own error."}, "search": ["the learned potential PET-MAD, with D3's dispersion, relaxed 32 placings, and has a work of separation of 0.32 J/m² for this one", "GeO₂ ends, before relaxing and in one cell of its face, in O, Ge at 0.9 Å, O at 1.7 Å, O at 2.2 Å", "CuTe ends, before relaxing and in one cell of its face, in Te, Cu at 1.7 Å, Cu at 2.2 Å"], "other_endings": [], "bonding": "shortest distance across 3.32 Å (Te–O, the film's atom first); contacts within 1.17 times their covalent radii and 0.7 Å of both atoms' shortest: none", "structure": {"cell_A": [[2.875, 4.4, 0.0], [-5.751, 4.4, 0.0], [0.0, 0.0, 44.8]], "symbols": "O Ge O O Ge O O Ge O O Ge O O Ge O O Ge O O Ge O O Ge O O Ge O O Ge O O Ge O O Ge O O Ge O O Ge O O Ge O O Ge O O Ge O O Ge O O Ge O O Ge O O Ge O O Ge O O Ge O O Ge O Te Cu Cu Te Te Cu Cu Te Te Cu Cu Te Te Cu Cu Te Te Cu Cu Te Te Cu Cu Te", "substrate_atoms": 72, "positions_from_the_learned_potential_A": [[-2.88, 6.0, 6.83], [-1.44, 6.52, 7.8], [-2.88, 7.6, 8.57], [-1.44, 5.32, 9.19], [-2.88, 4.4, 10.0], [-4.31, 3.54, 10.85], [-2.88, 5.74, 11.35], [-1.44, 6.6, 12.2], [-2.88, 7.46, 13.06], [-1.44, 5.26, 13.55], [-2.88, 4.4, 14.4], [-4.31, 3.54, 15.26], [-2.88, 5.74, 15.75], [-1.44, 6.6, 16.6], [-2.88, 7.46, 17.46], [-1.44, 5.26, 17.95], [-2.88, 4.4, 18.8], [-4.31, 3.55, 19.67], [-2.87, 5.75, 20.17], [-1.44, 6.61, 21.0], [-2.87, 7.52, 21.84], [-1.44, 5.41, 22.44], [-2.87, 4.34, 23.2], [-4.31, 3.82, 24.19], [-0.0, 1.6, 6.83], [-4.31, 6.52, 7.8], [0.0, 3.2, 8.57], [-4.31, 5.32, 9.19], [0.0, 0.0, 10.0], [1.44, 3.54, 10.85], [-0.0, 1.34, 11.35], [1.44, 2.2, 12.2], [-0.0, 3.06, 13.06], [-4.31, 5.26, 13.55], [0.0, 0.0, 14.4], [1.44, 3.54, 15.26], [0.0, 1.34, 15.75], [1.44, 2.2, 16.6], [-0.0, 3.06, 17.46], [-4.31, 5.26, 17.95], [0.0, 0.0, 18.8], [1.44, 3.55, 19.67], [-0.0, 1.34, 20.18], [1.44, 2.21, 21.0], [-0.0, 3.12, 21.84], [-4.31, 5.41, 22.44], [-2.87, 8.74, 23.19], [1.45, 3.81, 24.19], [-0.0, 6.0, 6.83], [-1.44, 2.12, 7.8], [-2.88, 3.2, 8.57], [1.44, 5.32, 9.19], [0.0, 4.4, 10.0], [-1.44, 3.54, 10.85], [-0.0, 5.74, 11.35], [-1.44, 2.2, 12.2], [-2.88, 3.06, 13.06], [1.44, 5.26, 13.55], [0.0, 4.4, 14.4], [-1.44, 3.54, 15.26], [-0.0, 5.74, 15.75], [-1.44, 2.2, 16.6], [-2.88, 3.06, 17.46], [1.44, 5.26, 17.95], [0.0, 4.4, 18.8], [-1.44, 3.55, 19.67], [-0.0, 5.74, 20.18], [-1.44, 2.21, 21.0], [-2.87, 3.12, 21.84], [1.44, 5.41, 22.45], [0.0, 4.33, 23.2], [-1.43, 3.83, 24.21], [-1.0, 2.15, 37.97], [0.92, 2.89, 36.36], [-0.51, 0.7, 35.73], [-4.35, 5.82, 34.13], [-1.0, 2.16, 31.08], [0.92, 2.89, 29.47], [-0.53, 0.7, 28.83], [-4.36, 5.83, 27.23], [-1.96, 5.08, 37.97], [-0.04, 5.82, 36.36], [-1.47, 3.63, 35.73], [0.44, 4.36, 34.13], [-1.97, 5.09, 31.08], [-0.05, 5.83, 29.48], [-1.48, 3.62, 28.86], [0.42, 4.36, 27.25], [-2.92, 8.02, 37.97], [-3.88, 4.36, 36.36], [-2.43, 6.57, 35.73], [-3.39, 2.89, 34.13], [-2.92, 8.03, 31.07], [-3.88, 4.36, 29.46], [-2.44, 6.57, 28.83], [-3.38, 2.89, 27.24]], "relaxed_positions_A": [[-2.88, 6.0, 6.83], [-1.44, 6.52, 7.8], [-2.88, 7.6, 8.57], [-1.44, 5.32, 9.19], [-2.88, 4.4, 10.0], [-4.31, 3.54, 10.85], [-2.88, 5.74, 11.35], [-1.44, 6.6, 12.2], [-2.88, 7.46, 13.06], [-1.44, 5.26, 13.55], [-2.88, 4.4, 14.4], [-4.31, 3.54, 15.26], [-2.88, 5.74, 15.75], [-1.44, 6.6, 16.6], [-2.88, 7.46, 17.46], [-1.44, 5.26, 17.95], [-2.88, 4.4, 18.8], [-4.31, 3.54, 19.65], [-2.87, 5.74, 20.16], [-1.44, 6.6, 21.0], [-2.87, 7.52, 21.82], [-1.44, 5.4, 22.43], [-2.87, 4.32, 23.2], [-4.31, 3.79, 24.17], [-0.0, 1.6, 6.83], [-4.31, 6.52, 7.8], [0.0, 3.2, 8.57], [-4.31, 5.32, 9.19], [0.0, 0.0, 10.0], [1.44, 3.54, 10.85], [-0.0, 1.34, 11.35], [1.44, 2.2, 12.2], [0.0, 3.06, 13.06], [-4.31, 5.26, 13.55], [0.0, 0.0, 14.4], [1.44, 3.54, 15.26], [0.0, 1.34, 15.75], [1.44, 2.2, 16.6], [0.0, 3.06, 17.46], [-4.31, 5.26, 17.95], [0.0, 0.0, 18.8], [1.44, 3.54, 19.65], [-0.0, 1.34, 20.16], [1.44, 2.2, 21.0], [-0.0, 3.12, 21.82], [-4.31, 5.4, 22.43], [-2.87, 8.72, 23.2], [1.44, 3.78, 24.17], [-0.0, 6.0, 6.83], [-1.44, 2.12, 7.8], [-2.88, 3.2, 8.57], [1.44, 5.32, 9.19], [0.0, 4.4, 10.0], [-1.44, 3.54, 10.85], [-0.0, 5.74, 11.35], [-1.44, 2.2, 12.2], [-2.88, 3.06, 13.06], [1.44, 5.26, 13.55], [0.0, 4.4, 14.4], [-1.44, 3.54, 15.26], [0.0, 5.74, 15.75], [-1.44, 2.2, 16.6], [-2.88, 3.06, 17.46], [1.44, 5.26, 17.95], [0.0, 4.4, 18.8], [-1.44, 3.54, 19.65], [0.0, 5.74, 20.16], [-1.44, 2.2, 21.01], [-2.87, 3.12, 21.82], [1.44, 5.4, 22.44], [0.0, 4.32, 23.2], [-1.44, 3.8, 24.18], [-1.01, 2.15, 38.01], [0.91, 2.89, 36.4], [-0.52, 0.71, 35.77], [-4.36, 5.83, 34.17], [-1.0, 2.16, 31.08], [0.92, 2.87, 29.48], [-0.52, 0.7, 28.83], [-4.36, 5.83, 27.22], [-1.97, 5.09, 38.01], [-0.05, 5.83, 36.4], [-1.48, 3.64, 35.77], [0.43, 4.36, 34.17], [-1.96, 5.1, 31.07], [-0.05, 5.84, 29.48], [-1.48, 3.62, 28.86], [0.43, 4.36, 27.27], [-2.93, 8.02, 38.01], [-3.88, 4.36, 36.4], [-2.44, 6.57, 35.77], [-3.4, 2.89, 34.17], [-2.92, 8.03, 31.06], [-3.88, 4.37, 29.47], [-2.44, 6.56, 28.82], [-3.39, 2.9, 27.25]], "largest_force_eV_per_A": 0.02}, "notes_on_the_results": {"known_limit": "Against measurements of liquid metals on crystals with a gap, this method's works of separation did worse than predicting no change. They are those of ideal, clean faces, and can be many times the measured ones, above all on diamond, SiC and nitrides. ", "warnings": ["The Fermi level has reached r²SCAN's own conduction band, whose carriers hold it back, so the barriers are less sure. The edges are read just behind the relaxed atoms."]}, "run_times": ["structure search with the learned potential PET-MAD and D3 (96 atoms): 237 s on 16 vCPUs (AMD EPYC).", "r²SCAN+rVV10 potentials and edges of a bulk crystal in our DFT code (6 atoms): 4 s on 16 vCPUs (AMD EPYC).", "HSE06 band edges of a bulk crystal in our DFT code (6 atoms): 5 s on 16 vCPUs (AMD EPYC).", "r²SCAN+rVV10 relaxation of a slab in our DFT code, 3 runs (24 to 96 atoms): 28 to 556 s each on 16 vCPUs (AMD EPYC).", "r²SCAN+rVV10 single point of a slab in our DFT code, 3 runs (24 to 96 atoms): 40 to 235 s each on 16 vCPUs (AMD EPYC)."]}